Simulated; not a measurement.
{"formula": "AcTiO3Cl", "space_group": "C2/m", "property": "band gap", "method": {"name": "HSE06, without phonons or spin–orbit coupling, but for the values that name the coupling", "program": "dft"}, "notes": ["HSE06's band edges were sought on its k-mesh, at points where the ground state's bands lie at or near their edges, and where its own levels pointed to a narrower gap. So a place that symmetry doesn't fix is usually taken from those bands, and is only rough.", "The change that spin–orbit coupling makes to the gap is from HSE06 made self-consistent with it.", "Coordinates of k are in the reciprocal axes of the conventional cell."], "structure": {"cell": {"a": 9.799, "b": 4.095, "c": 10.978, "beta": 105.91}, "sites": [["Ac", "4i", 0.2201, 0, 0.2131], ["Ti", "4i", 0.3746, 0, 0.556], ["O", "4i", 0.1697, 0, 0.4466], ["O", "4i", 0.352, 0, 0.7193], ["O", "4i", 0.4271, 0, 0.3899], ["Cl", "4i", 0.1129, 0, 0.9054]], "relaxed_in": "r²SCAN", "starting_structure": "a guess, made by putting other elements into another crystal's structure, and relaxing or resizing it with learned potentials"}, "values": {"band_gap_eV": 4.91, "gap_type": "indirect", "valence_top_at": "near k = (0.04, 0.31, −0.39)", "conduction_bottom_at": "near k = (0.75, 0, −0.56)", "least_direct_gap_eV": 5.05, "least_direct_gap_at": "near k = (0.51, 0.21, 0.28)", "band_gap_with_spin_orbit_eV": 4.86, "least_direct_gap_with_spin_orbit_eV": 5.01}, "ground_state": {"method": "r²SCAN", "program": "dft", "energy_above_hull_meV_per_atom": 37, "band_gap_eV": 3.68, "band_gap_with_spin_orbit_eV": 3.63, "magnetic_order": "none"}, "notes_on_the_results": {"on_the_method": {"known_error": "In our tests on 35 oxides of early transition metals to which it gave over 4 eV, HSE06's gap was always wider than the measured one, mostly an edge of absorption, by 1.0 eV on average."}}, "run_times": {"this_property": ["HSE06 single point with band energies, 2 runs (12 atoms): 19 s (25 k-points, bands at 3 k-points) and 60 s (30 k-points, bands at 9 k-points) on 16 vCPUs.", "HSE06+SOC single point with band energies (12 atoms, 25 k-points, bands at 3 k-points): 4.4 min on 32 vCPUs (AMD EPYC).", "Together these used 2.7 vCPU-hours."]}}